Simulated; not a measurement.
{"material": "Im-3m Mo(100) on I4/mmm Ba₂ZrO₄(001)", "family": "metals on semiconductors and insulators", "design": {"substrate": "Ba2ZrO4", "film": "Mo", "fit": 1}, "method": "One abrupt interface between two stoichiometric slabs in vacuum, at 0 K, with the film strained to the substrate. Indices are on the axes of each space group's standard setting. Each crystal was relaxed beforehand in r²SCAN+rVV10 in VASP. The learned potential PET-MAD ranked its faces and endings, and with D3 chose the arrangement, and but for magnetic metals and some other magnets set the film's thinning and inner displacements and each slab's far face, which DFT holds as they are. r²SCAN+rVV10 in our DFT code (PAW, 480 eV, dipole correction) relaxed up to 6 Å on each side of the interface, and the same atoms of each slab alone, for up to three pairs of endings. The values are those of the pair with the highest work of separation less the cost of its two cuts, which is the potential's less what the bare slabs gain in DFT. Band edges are those of the unstrained bulk crystals in HSE06, plus any spin–orbit shift from r²SCAN in VASP, lined up by the atoms' potentials in each slab's middle, and followed to the interface along any field there.", "check_against_measurements": {"summary": "The barriers were compared with published measurements on 249 pairs, whatever face was measured and with a pair's two barriers related by its measured gap, and were 0.45 eV off for electrons and 0.53 for holes (root mean square), with the largest misses on wide gaps. Their differences between two substrates under one metal beat predicting none, though for electrons only narrowly without the gaps of over 5 eV, but those between two metals on one substrate didn't: they were 0.44 eV off against 0.38, though 70% of those measured at 0.2 eV or more had the right sign. The works were compared with those of 62 pairs, mostly from liquid drops on ceramics or glass and then raised by 28% (the median by which the solid metals' calculated surface energies exceed their liquids' measured surface tensions), and were 0.76 J/m² too high on average, most of all on nitrides, SiC and diamond, and their differences were worse than predicting none (1.04 against 0.54 J/m²). The dipole is unchecked. Where two metals' barriers were calculated to differ by 0.65 eV or more, the measured difference was typically a third of that, so a ranking of metals is the calculation's, and may not hold in real contacts. The 25 electron barriers that were calculated at 0.6 eV or less, with 1.5 eV or more for holes, were 0.5 eV too low on average. About a fifth of the library was added after this comparison: most of its magnets, ordered alloys and semimetals, every crystal of over 24 atoms, and those with Pr, Nd or a noble gas. Eleven electron barriers with those metals, seven of them Cr's, were then 0.77 eV off, or 0.43 without Cr on BN, which was 2.2 eV too low. Three more were stopped unfinished.", "properties": {"electron barrier": {"bar": "missed, with an error in a change of substrate of 0.63 eV, against a bar of 0.40 and 1.31 for predicting no change", "least_change_taken_as_resolved": "0.65 eV"}, "hole barrier": {"bar": "missed, with an error in a change of substrate of 0.80 eV, against a bar of 0.40 and 1.71 for predicting no change", "least_change_taken_as_resolved": "0.8 eV"}}, "failed": {"a barrier's change between two metals on one substrate": "an error of 0.44 eV, against a bar of 0.40 and 0.38 for predicting no change", "work of separation": "an error in a change of 1.04 J/m², against a bar of 0.45 and 0.54 for predicting no change"}}, "known_limit": "Against measurements of liquid metals on crystals with a gap, this method's works of separation did worse than predicting no change. They are those of ideal, clean faces, and can be many times the measured ones, above all on diamond, SiC and nitrides. Our DFT code often warns that a k-mesh, which is shifted off Γ, lacks the crystal's symmetry. For 107 bulk crystals with that warning, the HSE06 gaps were within 0.1 eV of VASP's. Its effect on the slabs is untested.", "warnings": ["Nothing tests how far the two crystals would react in time, or whether this interface could be grown. Other faces, endings or oxygen contents can give very different values."], "caution": "Some of these results are doubtful; see the notes after them.", "substrate": {"formula": "Ba2ZrO4", "space_group": "I4/mmm", "lattice_lengths_A": [4.182, 4.182, 13.431], "face": "(001)", "cells_in_the_ending": 1, "outer_planes_before_relaxing": "BaO, ZrO₂ at 2.1 Å", "on_the_relaxed_bare_face": "each element's outermost atom lies at a depth of 0.0 Å for O, 0.1 Å for Ba and 2.1 Å for Zr", "hse06_gap_eV": 4.61, "r2scan_rvv10_gap_without_spin_orbit_coupling_eV": 3.61, "spin_orbit_coupling_included": true, "bare_ionisation_energy_eV": 4.77, "bare_electron_affinity_eV": 0.16}, "film": {"formula": "Mo", "space_group": "Im-3m", "lattice_lengths_A": [3.149, 3.149, 3.149], "face": "(100)", "cells_in_the_ending": 1, "outer_planes_before_relaxing": "Mo, Mo at 1.6 Å", "note": "The lattice lengths are the unstrained crystal's, and the bare levels the strained film's.", "bare_work_function_eV": 4.12}, "fit": "9 cells of Mo(100) on 5 of Ba₂ZrO₄(001), with [010] along [2-10], in 87.4 Å² and 177 atoms; the film is strained by −1.0% and −1.0% in the plane and +0.8% along its normal", "values": {"electron_barrier_eV": 0.5, "hole_barrier_eV": 4.11, "work_of_separation_J_per_m2": 1.16, "shortest_distance_across_A": 1.97, "interface_dipole_eV": 3.46}, "standard_errors": {}, "definitions": {"electron_barrier_eV": "The substrate's conduction edge less the Fermi level.", "hole_barrier_eV": "The Fermi level less the substrate's valence edge.", "work_of_separation_J_per_m2": "The energy to part the interface into two relaxed slabs, with the film still strained.", "shortest_distance_across_A": "The shortest distance between an atom of the substrate and one of the film.", "interface_dipole_eV": "How far joining raises the film's levels against the substrate's, from where a common vacuum level puts them."}, "search": ["the learned potential PET-MAD, with D3's dispersion, relaxed 32 placings, and has a work of separation of 1.24 J/m² for this one", "Ba₂ZrO₄ ends, before relaxing and in one cell of its face, in BaO, ZrO₂ at 2.1 Å"], "other_endings": [], "bonding": "shortest distance across 1.97 Å (Mo–O, the film's atom first); contacts within 1.17 times their covalent radii and 0.7 Å of both atoms' shortest: Mo–O 5.7 per nm² at 1.97–2.27 Å, Mo–Ba 5.7 per nm² at 2.72–3.60 Å", "structure": {"cell_A": [[4.182, 8.363, 0.0], [-8.363, 4.182, 0.0], [0.0, 0.0, 44.8]], "symbols": "O Ba Zr O O Ba O O Ba Zr O O Ba O O Ba Zr O O Ba O O Ba Zr O O Ba O O Ba Zr O O Ba O O Ba Zr O O Ba O O Ba Zr O O Ba O O Ba Zr O O Ba O O Ba Zr O O Ba O O Ba Zr O O Ba O O Ba Zr O O Ba O O Ba Zr O O Ba O O Ba Zr O O Ba O O Ba Zr O O Ba O O Ba Zr O O Ba O Mo Mo Mo Mo Mo Mo Mo Mo Mo Mo Mo Mo Mo Mo Mo Mo Mo Mo Mo Mo Mo Mo Mo Mo Mo Mo Mo Mo Mo Mo Mo Mo Mo Mo Mo Mo Mo Mo Mo Mo Mo Mo Mo Mo Mo Mo Mo Mo Mo Mo Mo Mo Mo Mo Mo Mo Mo Mo Mo Mo Mo Mo Mo Mo Mo Mo Mo Mo Mo Mo Mo Mo", "substrate_atoms": 105, "positions_from_the_learned_potential_A": [[-4.19, 4.19, 6.98], [-2.09, 6.28, 7.09], [-4.18, 4.18, 9.04], [-2.1, 4.18, 9.04], [-4.19, 6.27, 9.05], [-2.09, 6.27, 11.05], [-4.19, 4.19, 11.19], [-2.09, 6.27, 13.65], [-4.18, 4.18, 13.79], [-2.09, 6.27, 15.77], [-4.18, 6.27, 15.77], [-2.09, 4.18, 15.77], [-4.18, 4.18, 17.75], [-2.09, 6.27, 17.89], [-4.23, 4.13, 20.45], [-2.11, 6.29, 20.47], [-4.2, 4.19, 22.52], [-2.11, 4.17, 22.51], [-4.18, 6.26, 22.44], [-2.13, 6.26, 24.49], [-4.4, 4.38, 24.74], [-4.19, 8.37, 6.98], [-2.09, 10.46, 7.09], [-4.18, 8.37, 9.04], [-2.1, 8.36, 9.04], [-4.19, 10.46, 9.05], [-2.09, 10.45, 11.05], [-4.19, 8.37, 11.19], [-2.09, 10.45, 13.65], [-4.18, 8.36, 13.79], [-2.09, 10.45, 15.77], [-4.18, 10.45, 15.77], [-2.09, 8.36, 15.77], [-4.18, 8.36, 17.75], [-2.09, 10.45, 17.89], [-4.11, 8.35, 20.41], [-2.08, 10.45, 20.47], [-4.16, 8.34, 22.48], [-2.06, 8.36, 22.55], [-4.16, 10.43, 22.52], [-2.11, 10.47, 24.42], [-4.06, 8.15, 24.67], [4.17, 8.37, 6.98], [-6.27, 6.28, 7.09], [-0.0, 0.0, 9.04], [-6.28, 4.18, 9.04], [-0.01, 2.09, 9.05], [-6.28, 6.27, 11.05], [-0.01, 0.01, 11.19], [-6.27, 6.27, 13.65], [0.0, 0.0, 13.79], [-6.27, 6.27, 15.77], [0.0, 2.09, 15.77], [-6.27, 4.18, 15.77], [0.0, 0.0, 17.75], [-6.27, 6.27, 17.89], [-4.16, 12.5, 20.44], [-6.26, 6.25, 20.47], [-4.17, 12.52, 22.49], [-6.29, 4.17, 22.55], [0.01, 2.07, 22.54], [-6.27, 6.4, 24.43], [4.05, 8.15, 24.76], [-0.01, 4.19, 6.98], [2.09, 6.28, 7.09], [-0.0, 4.18, 9.04], [2.09, 4.18, 9.04], [-0.01, 6.27, 9.05], [2.09, 6.27, 11.05], [-0.01, 4.19, 11.19], [2.09, 6.27, 13.65], [0.0, 4.18, 13.79], [2.09, 6.27, 15.77], [-0.0, 6.27, 15.77], [2.09, 4.18, 15.77], [0.0, 4.18, 17.75], [2.09, 6.27, 17.89], [-0.03, 4.13, 20.34], [2.12, 6.28, 20.46], [-0.02, 4.19, 22.39], [-6.26, 8.36, 22.45], [0.01, 6.29, 22.38], [2.06, 6.29, 24.34], [-0.01, 4.32, 24.46], [-0.01, 8.37, 6.98], [-2.09, 2.09, 7.09], [-0.0, 8.37, 9.04], [2.09, 8.36, 9.04], [-0.01, 10.46, 9.05], [-2.09, 2.09, 11.05], [-0.01, 8.37, 11.19], [-2.09, 2.09, 13.65], [0.0, 8.36, 13.79], [-2.09, 2.09, 15.77], [0.0, 10.45, 15.77], [2.09, 8.36, 15.77], [0.0, 8.36, 17.75], [-2.09, 2.09, 17.89], [0.0, 8.47, 20.43], [-2.12, 2.08, 20.47], [0.01, 8.38, 22.49], [2.11, 8.36, 22.45], [-4.17, 2.1, 22.62], [-1.98, 2.01, 24.43], [0.21, 8.36, 24.72], [-4.15, 9.46, 37.82], [2.12, 4.58, 36.44], [-4.16, 9.46, 34.78], [2.11, 4.58, 33.23], [-4.15, 9.46, 31.63], [2.14, 4.6, 30.11], [-4.15, 9.53, 28.49], [2.11, 4.64, 27.17], [-6.94, 3.88, 37.82], [3.51, 7.37, 36.44], [-6.95, 3.88, 34.78], [3.51, 7.37, 33.23], [-6.94, 3.88, 31.63], [3.51, 7.4, 30.05], [-6.92, 3.92, 28.41], [3.77, 7.62, 26.79], [-5.54, 6.67, 37.82], [0.72, 1.79, 36.44], [-5.55, 6.67, 34.78], [0.72, 1.79, 33.23], [-5.53, 6.67, 31.61], [0.74, 1.76, 30.14], [-5.51, 6.63, 28.39], [0.63, 1.95, 27.14], [-1.36, 8.07, 37.82], [-3.46, 7.37, 36.44], [-1.37, 8.06, 34.78], [-3.46, 7.37, 33.23], [-1.38, 8.06, 31.59], [-3.47, 7.37, 30.02], [-1.39, 7.99, 28.3], [-3.76, 7.81, 26.74], [-4.15, 2.49, 37.82], [-2.07, 10.15, 36.44], [-4.16, 2.49, 34.78], [-2.07, 10.15, 33.23], [-4.16, 2.47, 31.62], [-2.06, 10.15, 30.09], [-4.16, 2.46, 28.46], [-2.03, 10.15, 27.16], [-2.75, 5.28, 37.82], [-4.85, 4.58, 36.44], [-2.76, 5.28, 34.78], [-4.86, 4.58, 33.23], [-2.77, 5.28, 31.6], [-4.83, 4.58, 30.04], [-2.78, 5.33, 28.33], [-4.63, 4.46, 26.77], [1.43, 6.67, 37.82], [-0.67, 5.97, 36.44], [1.42, 6.67, 34.78], [-0.67, 5.97, 33.23], [1.41, 6.67, 31.6], [-0.69, 5.98, 30.05], [1.39, 6.74, 28.32], [-0.19, 4.74, 26.37], [-1.36, 1.1, 37.82], [0.72, 8.76, 36.44], [-1.37, 1.09, 34.78], [0.72, 8.76, 33.23], [-1.38, 1.08, 31.61], [0.69, 8.73, 30.02], [-1.39, 1.04, 28.38], [0.47, 8.62, 26.75], [0.03, 3.88, 37.82], [-2.07, 3.18, 36.44], [0.02, 3.88, 34.78], [-2.07, 3.18, 33.23], [0.02, 3.88, 31.69], [-2.1, 3.16, 30.12], [0.04, 3.82, 28.72], [-2.09, 3.28, 27.16]], "relaxed_positions_A": [[-4.19, 4.19, 6.98], [-2.09, 6.28, 7.09], [-4.18, 4.18, 9.04], [-2.1, 4.18, 9.04], [-4.19, 6.27, 9.05], [-2.09, 6.27, 11.05], [-4.19, 4.19, 11.19], [-2.09, 6.27, 13.65], [-4.18, 4.18, 13.79], [-2.09, 6.27, 15.77], [-4.18, 6.27, 15.77], [-2.09, 4.18, 15.77], [-4.18, 4.18, 17.75], [-2.09, 6.27, 17.89], [-4.22, 4.15, 20.4], [-2.11, 6.3, 20.5], [-4.2, 4.19, 22.51], [-2.11, 4.19, 22.5], [-4.19, 6.26, 22.42], [-2.16, 6.3, 24.47], [-4.38, 4.32, 24.67], [-4.19, 8.37, 6.98], [-2.09, 10.46, 7.09], [-4.18, 8.37, 9.04], [-2.1, 8.36, 9.04], [-4.19, 10.46, 9.05], [-2.09, 10.45, 11.05], [-4.19, 8.37, 11.19], [-2.09, 10.45, 13.65], [-4.18, 8.36, 13.79], [-2.09, 10.45, 15.77], [-4.18, 10.45, 15.77], [-2.09, 8.36, 15.77], [-4.18, 8.36, 17.75], [-2.09, 10.45, 17.89], [-4.12, 8.35, 20.39], [-2.08, 10.45, 20.51], [-4.17, 8.35, 22.49], [-2.07, 8.36, 22.53], [-4.18, 10.43, 22.48], [-2.1, 10.5, 24.44], [-4.11, 8.14, 24.64], [4.17, 8.37, 6.98], [-6.27, 6.28, 7.09], [-0.0, 0.0, 9.04], [-6.28, 4.18, 9.04], [-0.01, 2.09, 9.05], [-6.28, 6.27, 11.05], [-0.01, 0.01, 11.19], [-6.27, 6.27, 13.65], [0.0, 0.0, 13.79], [-6.27, 6.27, 15.77], [0.0, 2.09, 15.77], [-6.27, 4.18, 15.77], [0.0, 0.0, 17.75], [-6.27, 6.27, 17.89], [-4.18, 12.53, 20.4], [-6.27, 6.24, 20.51], [-4.18, 12.54, 22.5], [-6.3, 4.17, 22.49], [-0.01, 2.09, 22.54], [-6.25, 6.34, 24.46], [4.07, 8.17, 24.68], [-0.01, 4.19, 6.98], [2.09, 6.28, 7.09], [-0.0, 4.18, 9.04], [2.09, 4.18, 9.04], [-0.01, 6.27, 9.05], [2.09, 6.27, 11.05], [-0.01, 4.19, 11.19], [2.09, 6.27, 13.65], [0.0, 4.18, 13.79], [2.09, 6.27, 15.77], [0.0, 6.27, 15.77], [2.09, 4.18, 15.77], [0.0, 4.18, 17.75], [2.09, 6.27, 17.89], [-0.03, 4.14, 20.33], [2.13, 6.29, 20.5], [-0.01, 4.2, 22.39], [-6.27, 8.36, 22.44], [0.01, 6.29, 22.36], [2.1, 6.3, 24.4], [0.0, 4.39, 24.45], [-0.01, 8.37, 6.98], [-2.09, 2.09, 7.09], [-0.0, 8.37, 9.04], [2.09, 8.36, 9.04], [-0.01, 10.46, 9.05], [-2.09, 2.09, 11.05], [-0.01, 8.37, 11.19], [-2.09, 2.09, 13.65], [0.0, 8.36, 13.79], [-2.09, 2.09, 15.77], [0.0, 10.45, 15.77], [2.09, 8.36, 15.77], [0.0, 8.36, 17.75], [-2.09, 2.09, 17.89], [-0.01, 8.46, 20.39], [-2.13, 2.08, 20.5], [0.01, 8.37, 22.5], [2.1, 8.37, 22.43], [-4.18, 2.1, 22.55], [-2.07, 2.04, 24.44], [0.23, 8.35, 24.67], [-4.14, 9.45, 37.83], [2.13, 4.57, 36.45], [-4.15, 9.45, 34.78], [2.12, 4.57, 33.23], [-4.15, 9.46, 31.63], [2.14, 4.58, 30.14], [-4.15, 9.52, 28.49], [2.1, 4.52, 27.17], [-6.93, 3.88, 37.83], [3.52, 7.36, 36.45], [-6.94, 3.87, 34.78], [3.52, 7.36, 33.23], [-6.92, 3.87, 31.63], [3.5, 7.38, 30.07], [-6.91, 3.92, 28.46], [3.8, 7.63, 26.84], [-5.53, 6.66, 37.83], [0.73, 1.78, 36.45], [-5.54, 6.66, 34.78], [0.73, 1.78, 33.23], [-5.53, 6.66, 31.62], [0.74, 1.76, 30.14], [-5.51, 6.62, 28.43], [0.58, 1.89, 27.14], [-1.35, 8.06, 37.83], [-3.45, 7.36, 36.45], [-1.36, 8.06, 34.78], [-3.45, 7.36, 33.23], [-1.37, 8.05, 31.61], [-3.46, 7.37, 30.06], [-1.37, 8.02, 28.35], [-3.71, 7.74, 26.84], [-4.14, 2.48, 37.83], [-2.06, 10.14, 36.45], [-4.15, 2.48, 34.78], [-2.06, 10.14, 33.23], [-4.14, 2.47, 31.63], [-2.05, 10.14, 30.09], [-4.14, 2.46, 28.45], [-2.07, 10.2, 27.14], [-2.74, 5.27, 37.83], [-4.84, 4.57, 36.45], [-2.75, 5.27, 34.78], [-4.85, 4.57, 33.23], [-2.75, 5.27, 31.62], [-4.83, 4.58, 30.07], [-2.76, 5.33, 28.41], [-4.59, 4.43, 26.84], [1.44, 6.66, 37.83], [-0.66, 5.96, 36.45], [1.43, 6.66, 34.78], [-0.66, 5.96, 33.23], [1.41, 6.66, 31.62], [-0.67, 5.99, 30.05], [1.39, 6.7, 28.37], [-0.23, 4.84, 26.35], [-1.35, 1.09, 37.83], [0.73, 8.75, 36.45], [-1.36, 1.09, 34.78], [0.73, 8.75, 33.23], [-1.37, 1.07, 31.62], [0.72, 8.74, 30.05], [-1.4, 1.04, 28.44], [0.52, 8.56, 26.85], [0.04, 3.88, 37.83], [-2.06, 3.18, 36.45], [0.03, 3.87, 34.78], [-2.06, 3.18, 33.23], [0.03, 3.87, 31.69], [-2.09, 3.18, 30.11], [0.06, 3.82, 28.71], [-2.0, 3.33, 27.17]], "largest_force_eV_per_A": 0.106}, "notes_on_the_results": {"warnings": ["The slab of Ba₂ZrO₄ carries a field, by which its levels are put 0.18 eV lower at the interface than in its middle. The values are less sure for that.", "The joined cell has rearranged, moving an atom of Mo in Mo by 1.3 Å, and another search could end elsewhere."]}, "run_times": ["structure search with the learned potential PET-MAD and D3 (177 atoms): 284 s on 16 vCPUs (AMD EPYC).", "r²SCAN+rVV10 potentials and edges of a bulk crystal in our DFT code (7 atoms): 8 s on 16 vCPUs (AMD EPYC).", "HSE06 band edges of a bulk crystal in our DFT code (7 atoms): 9 s on 16 vCPUs (AMD EPYC).", "r²SCAN+rVV10 relaxation of a slab in our DFT code, 3 runs (177 atoms): 2,384 to 5,541 s each on 16 vCPUs (Intel Xeon).", "r²SCAN+rVV10 single point of a slab in our DFT code (177 atoms): 1,293 s on 60 vCPUs (AMD EPYC).", "r²SCAN+rVV10 relaxation of a slab in our DFT code, 2 runs (72 to 105 atoms): 44 to 130 s each on 16 vCPUs (AMD EPYC, Intel Xeon).", "r²SCAN+rVV10 single point of a slab in our DFT code, 2 runs (72 to 105 atoms): 102 to 156 s each on 16 vCPUs (AMD EPYC, Intel Xeon)."]}